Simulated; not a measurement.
{"reaction": "CuCp + Si2H6 → Cu(SiH3)2Cp", "what": "Oxidative addition in the gas: the metal inserts into the Si–SiH3 bond of Si2H6.", "abbreviations": {"Cp": "cyclopentadienyl, C5H5"}, "about": "One reaction of two uncharged molecules in the gas. The first is a precursor for atomic layer or chemical vapour deposition, a fragment of one or the product of its earlier exchanges, and the other a co-reactant, etchant, by-product or radical that it may meet. Such reactions run where doses overlap, and are only analogues of those on a surface. The reaction was listed by rule, so the same pair may react faster in another way, and its molecules may never have been made. Each is taken as a monomer, though some, such as BH3 and many of Al's, dimerise. Formulas show which atoms are joined, and no multiple bonds.", "method": {"program": "PySCF 2.15.1, in Gaussian basis sets with density fitting. Elements beyond Kr have scalar-relativistic core potentials, and lighter ones no relativity.", "search": "The learned potential OrbMol-v2 searched each molecule's shapes, conformers and spins. It sought the path from random guesses with the bonds half made, and by drawing the free molecules together, and followed each saddle down on both sides. Isomers of one complex are taken to interconvert freely.", "structures": "The lowest few forms of each molecule and the lowest path's saddles were relaxed in ωB97X-D3(BJ), in def2-TZVP with def2-SVP on C and H. So were that path's intermediates, and the reactants' complex and the deepest one where the potential binds them by over 34 kJ/mol, in one whole spin. That functional also gave the harmonic vibrations (by finite differences), the dipoles, the Mayer bond orders and the Hirshfeld charges, whose free atoms are spherical, spin-restricted Hartree–Fock ones.", "energies": "Single points on those structures in def2-TZVPD, with no counterpoise correction. ωB97M-V is the main method, and each molecule has the spin that is lowest in it. Open shells are unrestricted, and so is a singlet saddle, pair's complex or molecule with a partly filled d shell, where ωB97X-D3(BJ) finds that lower. Those states were tested for stability only in that functional, from which the others start. The d⁰ molecules of Cr, Ru and Os were tested too, unless a doubt says otherwise, but are taken as open shells only where all four functionals prefer that by 8 kJ/mol or more, since exact exchange favours it. Other singlet molecules are restricted and untested. r²SCAN has no exact exchange, and usually puts barriers too low. Spin–orbit coupling is left out, but for the levels of free O, OH and halogen atoms, which are from separate first-order PBE0 runs in our DFT code.", "CCSD(T)": "On restricted Hartree–Fock orbitals with a frozen core, in def2-TZVPP, plus MP2's change on going to def2-QZVPP. It isn't extrapolated to a complete basis. Transition metals' outer s and p shells, and the d shells of Ga to Br and In to I, are correlated in these valence bases with no counterpoise correction, which overbinds their saddles and complexes (by up to 26 kJ/mol, or 39%, in a few tests in MP2).", "thermal_terms": "Ideal gases at 1 bar, of rigid rotors with unscaled harmonic vibrations, each in one conformer. The entropy of modes under about 100 cm⁻¹ is damped by Grimme's formula. All the methods share these terms.", "rates": "Transition-state theory from the free reactants over each saddle, with Eckart's tunnelling. That is in series with their meeting, as hard spheres 5 Å across, and with the products' parting, by detailed balance with such a meeting (or for a single product, with its falling apart at kT/h). They're forward rates, in the limit of high pressure, with any complex in a steady state. An error of 10 kJ/mol changes one eightfold at 300 °C. The shared entropies' error can be tenfold too, and isn't in the spread."}, "known_errors": ["Against measurements on small molecules, ωB97M-V missed three of our five marks. Its reaction enthalpies are off by 7 kJ/mol on average (8%) in 27 cases with no transition metal, which passed, and by 20 (24%) in 14 with one, which missed. Its 16 rates of abstraction are off threefold on average, which passed. Its 12 other rates are off twentyfold, and their changes between like cases by 106%, which missed. The worst are its only two of transition metals: Ti(NMe2)4 with NH3 is ten million times too slow, for no known reason, and Fe(CO)4 with H2, which changes spin, 20,000 times too fast. Its 20 activation energies are off by 7 kJ/mol (42%), which missed. In that order CCSD(T), which lacks that Ti case, is off by 6%, 16%, elevenfold, eightfold and 21%. Four more cases have no calculated rate. Nearly all the rates are of silanes and germanes, and none is of Mo, W, Ru, Rh or Ir, nor of an exchange between centres, a silylation, an addition to an oxo or a transfer of O.", "In 47 random cases with a rate, most of them small, a separate search from other random starts gave one over ten times higher in 1 (2%), by 300,000 times, and over ten times lower in 2.", "DFT refines only the potential's lowest saddle for a stage, unless that fails. "], "molecules": {"CuCp": {"spin": "singlet", "charges_e": ["Cu +0.42"], "dipole_D": 2.8, "symmetry_number": 5}, "Si2H6": {"spin": "singlet", "reacting_bonds": ["Si–Si 2.33 Å, order 0.95"], "charges_e": ["Si +0.20"], "dipole_D": 0.0, "symmetry_number": 6}, "Cu(SiH3)2Cp": {"spin": "singlet", "reacting_bonds": ["Cu–Si 2.26 Å, order 0.67"], "charges_e": ["Cu +0.37"], "dipole_D": 0.07, "symmetry_number": 1}}, "the_parted_bond_in_the_product": "Si–Si 2.68 Å, order 0.37", "reaction_enthalpy_at_298_K_kJ_mol": {"ωB97M-V": -108.1, "PW6B95-D3(BJ)": -113.5, "PBE0-D3(BJ)": -122.7, "r²SCAN-D4": -168.9, "CCSD(T)": -134.1, "range": "60.8 kJ/mol, 47% of their mean size", "signs": "agree"}, "of_which_zero_point_kJ_mol": 8.7, "reaction_entropy_at_298_K_J_mol_K": -142.6, "ωB97M-V_reaction_free_energy_at_1_bar_kJ_mol": {"100 °C": -54.1, "200 °C": -38.6, "300 °C": -23.3, "400 °C": -7.9}, "paths": [{"whole_spin": "singlet", "tries": 88, "path": "The lowest found. A lower one may exist.", "stages": [{"saddle_between": "the reactants' complex and the product, by descents on the potential, whose saddle is like this one", "imaginary_mode_cm-1": "251i", "enthalpy_over_the_free_reactants_at_298_K_kJ_mol": {"ωB97M-V": -80.9, "PW6B95-D3(BJ)": -91.8, "PBE0-D3(BJ)": -99.0, "r²SCAN-D4": -131.3, "CCSD(T)": -104.4, "range": "50.4 kJ/mol, 50% of their mean size", "signs": "agree"}, "of_which_zero_point_kJ_mol": 3.3, "entropy_at_298_K_J_mol_K": -150.0, "parting": ["Si–Si 2.41 Å, order 0.74"], "forming": ["Cu–Si 2.31 Å, order 0.52", "Cu–Si 2.47 Å, order 0.34"], "other_bonds_between_the_two": ["Cu–H 1.94 Å, order 0.19"], "charge_on_the_first_reactants_atoms_e": 0.03, "structure_Å": "Cu 0.00 0.00 0.00; C 1.52 -0.03 1.60; H 2.56 -0.33 1.44; C 1.03 1.31 1.58; H 1.62 2.21 1.38; C -0.36 1.28 1.88; H -1.02 2.15 1.94; C -0.74 -0.08 2.08; H -1.73 -0.43 2.36; C 0.43 -0.89 1.92; H 0.49 -1.97 2.07; Si -0.49 0.13 -2.26; H -1.86 0.14 -2.81; H -0.33 1.35 -1.36; H 0.53 0.20 -3.32; Si -0.23 -2.08 -1.32; H -1.28 -2.58 -0.41; H 1.13 -2.52 -0.93; H -0.50 -2.69 -2.66"}], "lowest_complexes_found": [{"what": "the reactants' complex", "enthalpy_over_the_free_reactants_at_298_K_kJ_mol": {"ωB97M-V": -107.1, "PW6B95-D3(BJ)": -114.2, "PBE0-D3(BJ)": -123.4, "r²SCAN-D4": -156.0, "range": "48.9 kJ/mol, 39% of their mean size", "signs": "agree"}, "entropy_at_298_K_J_mol_K": -139.0, "parting": ["Si–Si 2.33 Å, order 0.91"], "forming": ["Cu–Si 2.35 Å, order 0.55", "Cu–Si 3.18 Å, order 0.06"], "other_bonds_between_the_two": ["Cu–H 1.56 Å, order 0.43"], "charge_on_the_first_reactants_atoms_e": 0.04}]}], "rates": {"°C": [100, 200, 300, 400], "log10_rate_constant_cm3_per_molecule_and_s": {"ωB97M-V": [-9.5, -9.4, -9.4, -9.4], "PW6B95-D3(BJ)": [-9.5, -9.4, -9.4, -9.3], "PBE0-D3(BJ)": [-9.5, -9.4, -9.4, -9.3], "r²SCAN-D4": [-9.5, -9.4, -9.4, -9.3], "CCSD(T)": [-9.5, -9.4, -9.4, -9.3], "range": [0.0, 0.0, 0.0, 0.1]}, "ωB97M-V_log10_chance_per_collision": [0.0, 0.0, 0.0, 0.0], "ωB97M-V_limited_at_300_°C_by": "the reactants' meeting, so this is only a ceiling, and the need to line up can make the real rate far lower", "ωB97M-V_tunnelling_factor_at_the_highest_saddle": [1.0, 1.0, 1.0, 1.0]}, "doubts": ["A single product has to lose its energy in collisions, so at a reactor's low pressure the rate can be far lower, or the product may fall apart in another way.", "Some of these results are doubtful; see the notes after them."], "notes_on_the_results": {"doubts": ["Its highest saddle lies below the free reactants in electronic energy, where transition-state theory overstates the rate. No barrier was sought on the way into the complex before it.", "In the product the parted bond is only 0.35 Å longer than it was, so some of it remains, as a bridge or as in a σ complex."]}, "run_times": ["search over shapes, conformers and spins, with the learned potential OrbMol-v2, 3 runs (8 to 19 atoms): 16 to 63 s each on 4 vCPUs (AMD EPYC, Intel Xeon).", "ωB97X-D3(BJ) relaxations and vibrations, and single points in four functionals, in PySCF, 2 runs (11 to 19 atoms): 240 to 1,391 s each on 8 vCPUs (AMD EPYC).", "ωB97X-D3(BJ) relaxations and vibrations, and single points in four functionals, in PySCF (8 atoms): 60 s on 4 vCPUs (AMD EPYC).", "search for a reaction's path, with the learned potential OrbMol-v2 (19 atoms): 523 s on 16 vCPUs (AMD EPYC).", "ωB97X-D3(BJ) saddle search and vibrations, and single points in four functionals, in PySCF (19 atoms): 1,279 s on 8 vCPUs (AMD EPYC).", "ωB97X-D3(BJ) relaxation of a complex, its vibrations, and single points in four functionals, in PySCF (19 atoms): 1,734 s on 8 vCPUs (AMD EPYC).", "CCSD(T) in a triple-zeta basis, and MP2 in that and a quadruple-zeta one, in PySCF, 2 runs (19 atoms): 4,898 to 6,886 s each on 32 vCPUs (AMD EPYC, Intel Xeon).", "CCSD(T) in a triple-zeta basis, and MP2 in that and a quadruple-zeta one, in PySCF (11 atoms): 1,173 s on 16 vCPUs (AMD EPYC).", "CCSD(T) in a triple-zeta basis, and MP2 in that and a quadruple-zeta one, in PySCF (8 atoms): 59 s on 4 vCPUs (AMD EPYC)."]}